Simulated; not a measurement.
{"series": "Thermal ALD on CoSi₂(110) with SiH3N(CH3)2", "what_changes": "the metal's precursor", "about": "These values are gathered from the members' own records, and the series may have further members that aren't given here. A pair of members is compared in the methods that have both. The methods disagree on it if two put it in opposite orders, each by more than any stated margin, and it's otherwise too close to tell if one is within that margin. Signs are counted likewise. A percentage is null where the mean size is within the margin. Agreement between methods doesn't show that they're right.", "quantities": [{"quantity": "the lowest temperature at which the precursor by itself goes on depositing its metal, or a carbide, nitride, oxide or phosphide of it, in K", "methods_and_checks": ["Our own mean-field simulations of thermal ALD on one face of the film, every 25 °C from 50 to 650 °C, with rate constants from plane-wave DFT: rev-vdW-DF2's structures and vibrations, and each functional's single points. Doses are 10 Pa of the precursor for 2 s and 100 Pa of each co-reactant for 10 s. optB88-vdW is close kin to rev-vdW-DF2, and RPBE has no dispersion, which can give a molecule a false barrier to landing. The model has only the film's own surface and buries free carbon only where a quantity says so, so it can miss the decomposition that ends a real window. It assumes that by-products never return, so that an uphill cycle can run, that a dose of Si or B limits itself, and that just one layer of a compound film can react in a cycle, and mixes freely. It also assumes that H and a co-reactant's own species don't crowd the precursor's, though in DFT's layers they do. Many windows rest on that, so a note gives rev-vdW-DF2's value with shared crowding where it differs. Each cycle has its own list of steps, whose choice can change a carbon-bearing precursor's growth hundreds of times, and decide whether there is any. A full layer can jam, since a step's products need their whole size in it, which can give a false lack of growth. Growth can be very sensitive to those sizes: making one residue 7% smaller cut one cycle's a hundredfold, and giving fragments that differ only in H their own sizes, in place of one, moved some onsets by over 200 K, in several functionals alike. Growth counts as the film's where it's near its composition, the precursor doesn't go on depositing with its residues, and no one foreign solid stays favoured, with over one atom a nm² of its foreign elements on the face, through all the doses (in unlimited growth, the precursor's) of the last cycle, or of most of the last ones where they swing. One usually is after some dose, so a real film may be impure. Growth doesn't count as self-limited where a longer dose of the precursor, or of a co-reactant with Al or Zn, was found to raise the deposit steeply, to several layers. All four functionals put every checked deposition from a halide, a carbonyl or RuO4 too far uphill, by about half of its enthalpy's mean size, so a lack of growth, or etching, may be false even where they agree. This model missed our pass mark against published processes (70% of each outcome right, and temperatures within 50 K, better than guessing their median and 75% in order). So did an earlier version, whose cases guided its changes. It ran at its own doses, on flat faces, and is fitted to no case, but wasn't built blind to any. Growth counted, self-limited or not, at any temperature that the paper tried, unless one foreign solid stayed favoured. The figures are rev-vdW-DF2's. Its new cases are too few for a pass. Of 6 processes that grew the metal, it grew it in 3, but all of those are just old cases with one more dose. In 6 that grew an oxide or a nitride, it grew no metal, but nothing else either. For 7 precursors, its temperatures of decomposition were a mean 219 K from the published ones (42% of the absolute temperature; +162 K with its sign), or 120 K (23%; +40 K) if their carbon can become graphite, against 85 K for guessing their median. Many of the published ones are only upper bounds, and one is disputed. On the old cases, which are no test of the changes, it grew the metal in 19 of the 24 that did (RPBE in 4, and rev-vdW-DF2 in 2 if every adsorbate crowds every other), and wrongly in 3 of the 11 that didn't. It was off by 78 K (16%; +58 K) in 18 lowest reported temperatures of growth, against 47 K for guessing, and by 267 K (50%; +255 K) in 8 of decomposition, or 126 K (24%; +37 K) with graphite, against 86 K. Temperatures outside 50 to 650 °C count as those ends, and without graphite 9 of the 15 precursors didn't decompose below 650 °C. Most of the processes that grew the metal burn the ligands of Ru, Rh or Ir, and none confirms the model's growth from a chloride, or of a silicide or an aluminide. The model also missed our pass mark on published processes for Co, Cu, Ni, Pt, W and four nitrides, with no silicide or aluminide among them. They were listed beforehand, but the model was then changed after runs on closely related cycles, and a few weren't calculated. In rev-vdW-DF2 it grew the metal in 13 of 15 that did (7 if every adsorbate crowds every other, and 4 in RPBE), though two of those were only a Cu precursor's own decomposition. The count stayed at 13 until more of nitrogen's steps were added, which made it 14, but that came after these results had been seen, so the gain is no test. It grew the metal in just 2 of 12 more that had been set aside as poorer tests. It grew a conducting nitride in 2 of 10 that did, and only from 450 °C. Of 28 that gave an oxide, another nitride or nothing, it wrongly grew the conductor in 11 (4 with that crowding), and nothing in 14. With O₂ or O₃ as the only co-reactant, all 12 processes of Co, Cu, Ni and W really gave oxides, but it gave the metal in 7. It was off by a mean 122 K (23% of the absolute temperature; +89 K with its sign) in 11 lowest reported temperatures of growth, most of all on the nitrides, against 79 K for guessing their median. In 11 temperatures of decomposition, many only bounds and none on Cu or Ni, it was off by 264 K (51%; +264 K), or 135 K (26%; +84 K) with graphite, against 66 K. Those figures count as 650 °C the 2 that didn't grow below that, and the 7 that didn't decompose (1 with graphite)."], "members": [{"member": "Co(CH2CHCH2)(CO)3", "note": "No temperature can be given in rev-vdW-DF2, r²SCAN+rVV10, optB88-vdW and RPBE. With shared crowding, 773 K. The precursor's carbon has no sink in the model's main runs, so any that stays shuts the face, and limits the growth by assumption. A lack of deposition by the precursor alone, or a window's upper end, is therefore no sign that it's stable. In the other limit, if its carbon can also become graphite with no barrier, which may be too easy, the precursor alone first goes on depositing at 475 °C in rev-vdW-DF2. Only bare C atoms and chains become graphite, so any other fragments can jam the face, and delay that by over 100 K."}, {"member": "Co(CO)3(NO)", "note": "No temperature can be given in rev-vdW-DF2, r²SCAN+rVV10, optB88-vdW and RPBE. The precursor's carbon has no sink in the model's main runs, so any that stays shuts the face, and limits the growth by assumption. A lack of deposition by the precursor alone, or a window's upper end, is therefore no sign that it's stable. In the other limit, if its carbon can also become graphite with no barrier, which may be too easy, the precursor alone still stops up to 650 °C in rev-vdW-DF2. Other residues, or fragments that don't reach bare C, can still shut the face, so that is no sign of stability either. Near or below the simulated amounts of N* and O*, DFT's layers rebuild the face or react, so their saturation is unsure, and a real face may go on reacting."}, {"member": "Co(EtCp)2", "note": "No temperature can be given in rev-vdW-DF2, r²SCAN+rVV10 and RPBE. Any metal from the precursor by itself grows at this compound face's rates, though it would soon cover the face, so such growth may be false. The precursor's carbon has no sink in the model's main runs, so any that stays shuts the face, and limits the growth by assumption. A lack of deposition by the precursor alone, or a window's upper end, is therefore no sign that it's stable. In the other limit, if its carbon can also become graphite with no barrier, which may be too easy, the precursor alone first goes on depositing at 400 °C in rev-vdW-DF2. Only bare C atoms and chains become graphite, so any other fragments can jam the face, and delay that by over 100 K."}, {"member": "Co(Me-amd)2", "note": "No temperature can be given in rev-vdW-DF2, r²SCAN+rVV10, optB88-vdW and RPBE. The precursor's carbon has no sink in the model's main runs, so any that stays shuts the face, and limits the growth by assumption. A lack of deposition by the precursor alone, or a window's upper end, is therefore no sign that it's stable. In the other limit, if its carbon can also become graphite with no barrier, which may be too easy, the precursor alone first goes on depositing at 350 °C in rev-vdW-DF2. Only bare C atoms and chains become graphite, so any other fragments can jam the face, and delay that by over 100 K. Each functional takes free Co(Me-amd)2 at its own lowest spin, with 1 unpaired electron in rev-vdW-DF2, but 3 in r²SCAN+rVV10. On the face they all began from rev-vdW-DF2's spin, so one that favours another may bind it too weakly, by up to several tenths of an eV."}, {"member": "Co(acac)2", "note": "No temperature can be given in rev-vdW-DF2, r²SCAN+rVV10, optB88-vdW and RPBE. The precursor's carbon has no sink in the model's main runs, so any that stays shuts the face, and limits the growth by assumption. A lack of deposition by the precursor alone, or a window's upper end, is therefore no sign that it's stable. In the other limit, if its carbon can also become graphite with no barrier, which may be too easy, the precursor alone still stops up to 650 °C in rev-vdW-DF2. Other residues, or fragments that don't reach bare C, can still shut the face, so that is no sign of stability either. Each functional takes free Co(acac)2 at its own lowest spin, with 1 unpaired electron in rev-vdW-DF2, but 3 in r²SCAN+rVV10. On the face they all began from rev-vdW-DF2's spin, so one that favours another may bind it too weakly, by up to several tenths of an eV. Near or below the simulated amounts of O*, DFT's layers rebuild the face or react, so their saturation is unsure, and a real face may go on reacting."}, {"member": "Co(acac)3", "note": "No temperature can be given in rev-vdW-DF2, r²SCAN+rVV10, optB88-vdW and RPBE. The precursor's carbon has no sink in the model's main runs, so any that stays shuts the face, and limits the growth by assumption. A lack of deposition by the precursor alone, or a window's upper end, is therefore no sign that it's stable. In the other limit, if its carbon can also become graphite with no barrier, which may be too easy, the precursor alone still stops up to 650 °C in rev-vdW-DF2. Other residues, or fragments that don't reach bare C, can still shut the face, so that is no sign of stability either."}, {"member": "Co(iPr-amd)2", "note": "No temperature can be given in rev-vdW-DF2, r²SCAN+rVV10, optB88-vdW and RPBE. As the precursor lands, a ligand already lets go of much of its hold on the metal, so its binding includes that, and its first barriers aren't those of the whole molecule. Whether a search finds such a form is partly chance, and can make similar precursors' binding differ by over 2 eV. The precursor's carbon has no sink in the model's main runs, so any that stays shuts the face, and limits the growth by assumption. A lack of deposition by the precursor alone, or a window's upper end, is therefore no sign that it's stable. In the other limit, if its carbon can also become graphite with no barrier, which may be too easy, the precursor alone first goes on depositing at 375 °C in rev-vdW-DF2. Only bare C atoms and chains become graphite, so any other fragments can jam the face, and delay that by over 100 K. Each functional takes free Co(iPr-amd)2 at its own lowest spin, with 1 unpaired electron in rev-vdW-DF2, but 3 in r²SCAN+rVV10 and 3 in RPBE. On the face they all began from rev-vdW-DF2's spin, so one that favours another may bind it too weakly, by up to several tenths of an eV."}, {"member": "Co(iPr-dad)2", "note": "No temperature can be given in rev-vdW-DF2, r²SCAN+rVV10, optB88-vdW and RPBE. The precursor's carbon has no sink in the model's main runs, so any that stays shuts the face, and limits the growth by assumption. A lack of deposition by the precursor alone, or a window's upper end, is therefore no sign that it's stable. In the other limit, if its carbon can also become graphite with no barrier, which may be too easy, the precursor alone first goes on depositing at 500 °C in rev-vdW-DF2. Only bare C atoms and chains become graphite, so any other fragments can jam the face, and delay that by over 100 K."}, {"member": "Co(tmeda)Cl2", "note": "No temperature can be given in r²SCAN+rVV10 and RPBE. Any metal from the precursor by itself grows at this compound face's rates, though it would soon cover the face, so such growth may be false. The precursor's carbon has no sink in the model's main runs, so any that stays shuts the face, and limits the growth by assumption. A lack of deposition by the precursor alone, or a window's upper end, is therefore no sign that it's stable. In the other limit, if its carbon can also become graphite with no barrier, which may be too easy, the precursor alone first goes on depositing at 400 °C in rev-vdW-DF2. Only bare C atoms and chains become graphite, so any other fragments can jam the face, and delay that by over 100 K.", "rev-vdW-DF2": 673.0}, {"member": "Co2(CO)8", "note": "With shared crowding, 473 K. Any metal from the precursor by itself grows at this compound face's rates, though it would soon cover the face, so such growth may be false. The precursor's carbon has no sink in the model's main runs, so any that stays shuts the face, and limits the growth by assumption. A lack of deposition by the precursor alone, or a window's upper end, is therefore no sign that it's stable. In the other limit, if its carbon can also become graphite with no barrier, which may be too easy, the precursor alone first goes on depositing at 225 °C in rev-vdW-DF2. Only bare C atoms and chains become graphite, so any other fragments can jam the face, and delay that by over 100 K.", "rev-vdW-DF2": 498.0, "r²SCAN+rVV10": 448.0, "optB88-vdW": 448.0}, {"member": "CoCl2", "note": "None up to 923 K in r²SCAN+rVV10 and RPBE. For this halide the functionals may err downhill. rev-vdW-DF2's enthalpy of 1/2 [CoCl2]2(g) → Co(s) + Cl2(g) at 25 °C is 0.99 eV, 40% under ωB97M-V's 1.66 (which uses the metal's measured sublimation), and optB88-vdW's is near it. So their growth, above all by the precursor alone, may be false or begin too cold. Any metal from the precursor by itself grows at this compound face's rates, though it would soon cover the face, so such growth may be false. In rev-vdW-DF2 CoCl2's dose is over 10,000 times its vapour pressure at 50 to 225 °C, so it would probably just condense there. The model doesn't let it, so any growth there may be false.", "rev-vdW-DF2": 523.0, "optB88-vdW": 598.0}, {"member": "CoCp(CO)2", "note": "No temperature can be given in rev-vdW-DF2, r²SCAN+rVV10, optB88-vdW and RPBE. As the precursor lands, a ligand already lets go of much of its hold on the metal, so its binding includes that, and its first barriers aren't those of the whole molecule. Whether a search finds such a form is partly chance, and can make similar precursors' binding differ by over 2 eV. The precursor's carbon has no sink in the model's main runs, so any that stays shuts the face, and limits the growth by assumption. A lack of deposition by the precursor alone, or a window's upper end, is therefore no sign that it's stable. In the other limit, if its carbon can also become graphite with no barrier, which may be too easy, the precursor alone first goes on depositing at 450 °C in rev-vdW-DF2. Only bare C atoms and chains become graphite, so any other fragments can jam the face, and delay that by over 100 K."}, {"member": "CoH(PF3)4", "note": "None up to 923 K in rev-vdW-DF2, r²SCAN+rVV10 and RPBE. Any metal from the precursor by itself grows at this compound face's rates, though it would soon cover the face, so such growth may be false. ", "optB88-vdW": 923.0}]}, {"quantity": "the lowest temperature at which one dose of the precursor by itself leaves a C atom a nm² in broken ligands, in K", "methods_and_checks": ["Our own mean-field simulations of thermal ALD on one face of the film, every 25 °C from 50 to 650 °C, with rate constants from plane-wave DFT: rev-vdW-DF2's structures and vibrations, and each functional's single points. Doses are 10 Pa of the precursor for 2 s and 100 Pa of each co-reactant for 10 s. optB88-vdW is close kin to rev-vdW-DF2, and RPBE has no dispersion, which can give a molecule a false barrier to landing. The model has only the film's own surface and buries free carbon only where a quantity says so, so it can miss the decomposition that ends a real window. It assumes that by-products never return, so that an uphill cycle can run, that a dose of Si or B limits itself, and that just one layer of a compound film can react in a cycle, and mixes freely. It also assumes that H and a co-reactant's own species don't crowd the precursor's, though in DFT's layers they do. Many windows rest on that, so a note gives rev-vdW-DF2's value with shared crowding where it differs. Each cycle has its own list of steps, whose choice can change a carbon-bearing precursor's growth hundreds of times, and decide whether there is any. A full layer can jam, since a step's products need their whole size in it, which can give a false lack of growth. Growth can be very sensitive to those sizes: making one residue 7% smaller cut one cycle's a hundredfold, and giving fragments that differ only in H their own sizes, in place of one, moved some onsets by over 200 K, in several functionals alike. Growth counts as the film's where it's near its composition, the precursor doesn't go on depositing with its residues, and no one foreign solid stays favoured, with over one atom a nm² of its foreign elements on the face, through all the doses (in unlimited growth, the precursor's) of the last cycle, or of most of the last ones where they swing. One usually is after some dose, so a real film may be impure. Growth doesn't count as self-limited where a longer dose of the precursor, or of a co-reactant with Al or Zn, was found to raise the deposit steeply, to several layers. All four functionals put every checked deposition from a halide, a carbonyl or RuO4 too far uphill, by about half of its enthalpy's mean size, so a lack of growth, or etching, may be false even where they agree. This model missed our pass mark against published processes (70% of each outcome right, and temperatures within 50 K, better than guessing their median and 75% in order). So did an earlier version, whose cases guided its changes. It ran at its own doses, on flat faces, and is fitted to no case, but wasn't built blind to any. Growth counted, self-limited or not, at any temperature that the paper tried, unless one foreign solid stayed favoured. The figures are rev-vdW-DF2's. Its new cases are too few for a pass. Of 6 processes that grew the metal, it grew it in 3, but all of those are just old cases with one more dose. In 6 that grew an oxide or a nitride, it grew no metal, but nothing else either. For 7 precursors, its temperatures of decomposition were a mean 219 K from the published ones (42% of the absolute temperature; +162 K with its sign), or 120 K (23%; +40 K) if their carbon can become graphite, against 85 K for guessing their median. Many of the published ones are only upper bounds, and one is disputed. On the old cases, which are no test of the changes, it grew the metal in 19 of the 24 that did (RPBE in 4, and rev-vdW-DF2 in 2 if every adsorbate crowds every other), and wrongly in 3 of the 11 that didn't. It was off by 78 K (16%; +58 K) in 18 lowest reported temperatures of growth, against 47 K for guessing, and by 267 K (50%; +255 K) in 8 of decomposition, or 126 K (24%; +37 K) with graphite, against 86 K. Temperatures outside 50 to 650 °C count as those ends, and without graphite 9 of the 15 precursors didn't decompose below 650 °C. Most of the processes that grew the metal burn the ligands of Ru, Rh or Ir, and none confirms the model's growth from a chloride, or of a silicide or an aluminide. The model also missed our pass mark on published processes for Co, Cu, Ni, Pt, W and four nitrides, with no silicide or aluminide among them. They were listed beforehand, but the model was then changed after runs on closely related cycles, and a few weren't calculated. In rev-vdW-DF2 it grew the metal in 13 of 15 that did (7 if every adsorbate crowds every other, and 4 in RPBE), though two of those were only a Cu precursor's own decomposition. The count stayed at 13 until more of nitrogen's steps were added, which made it 14, but that came after these results had been seen, so the gain is no test. It grew the metal in just 2 of 12 more that had been set aside as poorer tests. It grew a conducting nitride in 2 of 10 that did, and only from 450 °C. Of 28 that gave an oxide, another nitride or nothing, it wrongly grew the conductor in 11 (4 with that crowding), and nothing in 14. With O₂ or O₃ as the only co-reactant, all 12 processes of Co, Cu, Ni and W really gave oxides, but it gave the metal in 7. It was off by a mean 122 K (23% of the absolute temperature; +89 K with its sign) in 11 lowest reported temperatures of growth, most of all on the nitrides, against 79 K for guessing their median. In 11 temperatures of decomposition, many only bounds and none on Cu or Ni, it was off by 264 K (51%; +264 K), or 135 K (26%; +84 K) with graphite, against 66 K. Those figures count as 650 °C the 2 that didn't grow below that, and the 7 that didn't decompose (1 with graphite)."], "members": [{"member": "Co(CH2CHCH2)(CO)3", "note": "None up to 923 K in RPBE. Perhaps lower in rev-vdW-DF2, r²SCAN+rVV10 and optB88-vdW. The precursor's carbon has no sink in the model's main runs, so any that stays shuts the face, and limits the growth by assumption. A lack of deposition by the precursor alone, or a window's upper end, is therefore no sign that it's stable. In the other limit, if its carbon can also become graphite with no barrier, which may be too easy, the precursor alone first goes on depositing at 475 °C in rev-vdW-DF2. Only bare C atoms and chains become graphite, so any other fragments can jam the face, and delay that by over 100 K."}, {"member": "Co(CO)3(NO)", "note": "None up to 923 K in rev-vdW-DF2, r²SCAN+rVV10, optB88-vdW and RPBE. The precursor's carbon has no sink in the model's main runs, so any that stays shuts the face, and limits the growth by assumption. A lack of deposition by the precursor alone, or a window's upper end, is therefore no sign that it's stable. In the other limit, if its carbon can also become graphite with no barrier, which may be too easy, the precursor alone still stops up to 650 °C in rev-vdW-DF2. Other residues, or fragments that don't reach bare C, can still shut the face, so that is no sign of stability either. Near or below the simulated amounts of N* and O*, DFT's layers rebuild the face or react, so their saturation is unsure, and a real face may go on reacting."}, {"member": "Co(EtCp)2", "note": "None up to 923 K in RPBE. Perhaps lower in rev-vdW-DF2, r²SCAN+rVV10 and optB88-vdW. Any metal from the precursor by itself grows at this compound face's rates, though it would soon cover the face, so such growth may be false. The precursor's carbon has no sink in the model's main runs, so any that stays shuts the face, and limits the growth by assumption. A lack of deposition by the precursor alone, or a window's upper end, is therefore no sign that it's stable. In the other limit, if its carbon can also become graphite with no barrier, which may be too easy, the precursor alone first goes on depositing at 400 °C in rev-vdW-DF2. Only bare C atoms and chains become graphite, so any other fragments can jam the face, and delay that by over 100 K."}, {"member": "Co(Me-amd)2", "note": "None up to 923 K in RPBE. Perhaps lower in rev-vdW-DF2, r²SCAN+rVV10 and optB88-vdW. The precursor's carbon has no sink in the model's main runs, so any that stays shuts the face, and limits the growth by assumption. A lack of deposition by the precursor alone, or a window's upper end, is therefore no sign that it's stable. In the other limit, if its carbon can also become graphite with no barrier, which may be too easy, the precursor alone first goes on depositing at 350 °C in rev-vdW-DF2. Only bare C atoms and chains become graphite, so any other fragments can jam the face, and delay that by over 100 K. Each functional takes free Co(Me-amd)2 at its own lowest spin, with 1 unpaired electron in rev-vdW-DF2, but 3 in r²SCAN+rVV10. On the face they all began from rev-vdW-DF2's spin, so one that favours another may bind it too weakly, by up to several tenths of an eV."}, {"member": "Co(acac)2", "note": "None up to 923 K in RPBE. Perhaps lower in rev-vdW-DF2, r²SCAN+rVV10 and optB88-vdW. The precursor's carbon has no sink in the model's main runs, so any that stays shuts the face, and limits the growth by assumption. A lack of deposition by the precursor alone, or a window's upper end, is therefore no sign that it's stable. In the other limit, if its carbon can also become graphite with no barrier, which may be too easy, the precursor alone still stops up to 650 °C in rev-vdW-DF2. Other residues, or fragments that don't reach bare C, can still shut the face, so that is no sign of stability either. Each functional takes free Co(acac)2 at its own lowest spin, with 1 unpaired electron in rev-vdW-DF2, but 3 in r²SCAN+rVV10. On the face they all began from rev-vdW-DF2's spin, so one that favours another may bind it too weakly, by up to several tenths of an eV. Near or below the simulated amounts of O*, DFT's layers rebuild the face or react, so their saturation is unsure, and a real face may go on reacting."}, {"member": "Co(acac)3", "note": "None up to 923 K in RPBE. Perhaps lower in rev-vdW-DF2, r²SCAN+rVV10 and optB88-vdW. The precursor's carbon has no sink in the model's main runs, so any that stays shuts the face, and limits the growth by assumption. A lack of deposition by the precursor alone, or a window's upper end, is therefore no sign that it's stable. In the other limit, if its carbon can also become graphite with no barrier, which may be too easy, the precursor alone still stops up to 650 °C in rev-vdW-DF2. Other residues, or fragments that don't reach bare C, can still shut the face, so that is no sign of stability either."}, {"member": "Co(iPr-amd)2", "note": "None up to 923 K in RPBE. Perhaps lower in rev-vdW-DF2, r²SCAN+rVV10 and optB88-vdW. As the precursor lands, a ligand already lets go of much of its hold on the metal, so its binding includes that, and its first barriers aren't those of the whole molecule. Whether a search finds such a form is partly chance, and can make similar precursors' binding differ by over 2 eV. The precursor's carbon has no sink in the model's main runs, so any that stays shuts the face, and limits the growth by assumption. A lack of deposition by the precursor alone, or a window's upper end, is therefore no sign that it's stable. In the other limit, if its carbon can also become graphite with no barrier, which may be too easy, the precursor alone first goes on depositing at 375 °C in rev-vdW-DF2. Only bare C atoms and chains become graphite, so any other fragments can jam the face, and delay that by over 100 K. Each functional takes free Co(iPr-amd)2 at its own lowest spin, with 1 unpaired electron in rev-vdW-DF2, but 3 in r²SCAN+rVV10 and 3 in RPBE. On the face they all began from rev-vdW-DF2's spin, so one that favours another may bind it too weakly, by up to several tenths of an eV."}, {"member": "Co(iPr-dad)2", "note": "None up to 923 K in RPBE. Perhaps lower in rev-vdW-DF2, r²SCAN+rVV10 and optB88-vdW. The precursor's carbon has no sink in the model's main runs, so any that stays shuts the face, and limits the growth by assumption. A lack of deposition by the precursor alone, or a window's upper end, is therefore no sign that it's stable. In the other limit, if its carbon can also become graphite with no barrier, which may be too easy, the precursor alone first goes on depositing at 500 °C in rev-vdW-DF2. Only bare C atoms and chains become graphite, so any other fragments can jam the face, and delay that by over 100 K."}, {"member": "Co(tmeda)Cl2", "note": "None up to 923 K in RPBE. Perhaps lower in rev-vdW-DF2 and r²SCAN+rVV10. Any metal from the precursor by itself grows at this compound face's rates, though it would soon cover the face, so such growth may be false. The precursor's carbon has no sink in the model's main runs, so any that stays shuts the face, and limits the growth by assumption. A lack of deposition by the precursor alone, or a window's upper end, is therefore no sign that it's stable. In the other limit, if its carbon can also become graphite with no barrier, which may be too easy, the precursor alone first goes on depositing at 400 °C in rev-vdW-DF2. Only bare C atoms and chains become graphite, so any other fragments can jam the face, and delay that by over 100 K."}, {"member": "Co2(CO)8", "note": "None up to 923 K in rev-vdW-DF2, r²SCAN+rVV10, optB88-vdW and RPBE. Any metal from the precursor by itself grows at this compound face's rates, though it would soon cover the face, so such growth may be false. The precursor's carbon has no sink in the model's main runs, so any that stays shuts the face, and limits the growth by assumption. A lack of deposition by the precursor alone, or a window's upper end, is therefore no sign that it's stable. In the other limit, if its carbon can also become graphite with no barrier, which may be too easy, the precursor alone first goes on depositing at 225 °C in rev-vdW-DF2. Only bare C atoms and chains become graphite, so any other fragments can jam the face, and delay that by over 100 K."}, {"member": "CoCp(CO)2", "note": "Perhaps lower in rev-vdW-DF2, r²SCAN+rVV10, optB88-vdW and RPBE. As the precursor lands, a ligand already lets go of much of its hold on the metal, so its binding includes that, and its first barriers aren't those of the whole molecule. Whether a search finds such a form is partly chance, and can make similar precursors' binding differ by over 2 eV. The precursor's carbon has no sink in the model's main runs, so any that stays shuts the face, and limits the growth by assumption. A lack of deposition by the precursor alone, or a window's upper end, is therefore no sign that it's stable. In the other limit, if its carbon can also become graphite with no barrier, which may be too easy, the precursor alone first goes on depositing at 450 °C in rev-vdW-DF2. Only bare C atoms and chains become graphite, so any other fragments can jam the face, and delay that by over 100 K."}]}, {"quantity": "the lowest temperature at which the precursor by itself goes on depositing if its carbon can also become graphite with no barrier, in K", "methods_and_checks": ["Our own mean-field simulations of thermal ALD on one face of the film, every 25 °C from 50 to 650 °C, with rate constants from plane-wave DFT: rev-vdW-DF2's structures and vibrations, and each functional's single points. Doses are 10 Pa of the precursor for 2 s and 100 Pa of each co-reactant for 10 s. optB88-vdW is close kin to rev-vdW-DF2, and RPBE has no dispersion, which can give a molecule a false barrier to landing. The model has only the film's own surface and buries free carbon only where a quantity says so, so it can miss the decomposition that ends a real window. It assumes that by-products never return, so that an uphill cycle can run, that a dose of Si or B limits itself, and that just one layer of a compound film can react in a cycle, and mixes freely. It also assumes that H and a co-reactant's own species don't crowd the precursor's, though in DFT's layers they do. Many windows rest on that, so a note gives rev-vdW-DF2's value with shared crowding where it differs. Each cycle has its own list of steps, whose choice can change a carbon-bearing precursor's growth hundreds of times, and decide whether there is any. A full layer can jam, since a step's products need their whole size in it, which can give a false lack of growth. Growth can be very sensitive to those sizes: making one residue 7% smaller cut one cycle's a hundredfold, and giving fragments that differ only in H their own sizes, in place of one, moved some onsets by over 200 K, in several functionals alike. Growth counts as the film's where it's near its composition, the precursor doesn't go on depositing with its residues, and no one foreign solid stays favoured, with over one atom a nm² of its foreign elements on the face, through all the doses (in unlimited growth, the precursor's) of the last cycle, or of most of the last ones where they swing. One usually is after some dose, so a real film may be impure. Growth doesn't count as self-limited where a longer dose of the precursor, or of a co-reactant with Al or Zn, was found to raise the deposit steeply, to several layers. All four functionals put every checked deposition from a halide, a carbonyl or RuO4 too far uphill, by about half of its enthalpy's mean size, so a lack of growth, or etching, may be false even where they agree. This model missed our pass mark against published processes (70% of each outcome right, and temperatures within 50 K, better than guessing their median and 75% in order). So did an earlier version, whose cases guided its changes. It ran at its own doses, on flat faces, and is fitted to no case, but wasn't built blind to any. Growth counted, self-limited or not, at any temperature that the paper tried, unless one foreign solid stayed favoured. The figures are rev-vdW-DF2's. Its new cases are too few for a pass. Of 6 processes that grew the metal, it grew it in 3, but all of those are just old cases with one more dose. In 6 that grew an oxide or a nitride, it grew no metal, but nothing else either. For 7 precursors, its temperatures of decomposition were a mean 219 K from the published ones (42% of the absolute temperature; +162 K with its sign), or 120 K (23%; +40 K) if their carbon can become graphite, against 85 K for guessing their median. Many of the published ones are only upper bounds, and one is disputed. On the old cases, which are no test of the changes, it grew the metal in 19 of the 24 that did (RPBE in 4, and rev-vdW-DF2 in 2 if every adsorbate crowds every other), and wrongly in 3 of the 11 that didn't. It was off by 78 K (16%; +58 K) in 18 lowest reported temperatures of growth, against 47 K for guessing, and by 267 K (50%; +255 K) in 8 of decomposition, or 126 K (24%; +37 K) with graphite, against 86 K. Temperatures outside 50 to 650 °C count as those ends, and without graphite 9 of the 15 precursors didn't decompose below 650 °C. Most of the processes that grew the metal burn the ligands of Ru, Rh or Ir, and none confirms the model's growth from a chloride, or of a silicide or an aluminide. The model also missed our pass mark on published processes for Co, Cu, Ni, Pt, W and four nitrides, with no silicide or aluminide among them. They were listed beforehand, but the model was then changed after runs on closely related cycles, and a few weren't calculated. In rev-vdW-DF2 it grew the metal in 13 of 15 that did (7 if every adsorbate crowds every other, and 4 in RPBE), though two of those were only a Cu precursor's own decomposition. The count stayed at 13 until more of nitrogen's steps were added, which made it 14, but that came after these results had been seen, so the gain is no test. It grew the metal in just 2 of 12 more that had been set aside as poorer tests. It grew a conducting nitride in 2 of 10 that did, and only from 450 °C. Of 28 that gave an oxide, another nitride or nothing, it wrongly grew the conductor in 11 (4 with that crowding), and nothing in 14. With O₂ or O₃ as the only co-reactant, all 12 processes of Co, Cu, Ni and W really gave oxides, but it gave the metal in 7. It was off by a mean 122 K (23% of the absolute temperature; +89 K with its sign) in 11 lowest reported temperatures of growth, most of all on the nitrides, against 79 K for guessing their median. In 11 temperatures of decomposition, many only bounds and none on Cu or Ni, it was off by 264 K (51%; +264 K), or 135 K (26%; +84 K) with graphite, against 66 K. Those figures count as 650 °C the 2 that didn't grow below that, and the 7 that didn't decompose (1 with graphite)."], "members": [{"member": "Co(CH2CHCH2)(CO)3", "note": "No temperature can be given in RPBE. With shared crowding, none. The precursor's carbon has no sink in the model's main runs, so any that stays shuts the face, and limits the growth by assumption. A lack of deposition by the precursor alone, or a window's upper end, is therefore no sign that it's stable. In the other limit, if its carbon can also become graphite with no barrier, which may be too easy, the precursor alone first goes on depositing at 475 °C in rev-vdW-DF2. Only bare C atoms and chains become graphite, so any other fragments can jam the face, and delay that by over 100 K.", "rev-vdW-DF2": 748.0, "optB88-vdW": 723.0}, {"member": "Co(CO)3(NO)", "note": "No temperature can be given in rev-vdW-DF2, r²SCAN+rVV10, optB88-vdW and RPBE. The precursor's carbon has no sink in the model's main runs, so any that stays shuts the face, and limits the growth by assumption. A lack of deposition by the precursor alone, or a window's upper end, is therefore no sign that it's stable. In the other limit, if its carbon can also become graphite with no barrier, which may be too easy, the precursor alone still stops up to 650 °C in rev-vdW-DF2. Other residues, or fragments that don't reach bare C, can still shut the face, so that is no sign of stability either. Near or below the simulated amounts of N* and O*, DFT's layers rebuild the face or react, so their saturation is unsure, and a real face may go on reacting."}, {"member": "Co(EtCp)2", "note": "No temperature can be given in RPBE. With shared crowding, none. Any metal from the precursor by itself grows at this compound face's rates, though it would soon cover the face, so such growth may be false. The precursor's carbon has no sink in the model's main runs, so any that stays shuts the face, and limits the growth by assumption. A lack of deposition by the precursor alone, or a window's upper end, is therefore no sign that it's stable. In the other limit, if its carbon can also become graphite with no barrier, which may be too easy, the precursor alone first goes on depositing at 400 °C in rev-vdW-DF2. Only bare C atoms and chains become graphite, so any other fragments can jam the face, and delay that by over 100 K.", "rev-vdW-DF2": 673.0, "optB88-vdW": 698.0}, {"member": "Co(Me-amd)2", "note": "No temperature can be given in RPBE. With shared crowding, none. The precursor's carbon has no sink in the model's main runs, so any that stays shuts the face, and limits the growth by assumption. A lack of deposition by the precursor alone, or a window's upper end, is therefore no sign that it's stable. In the other limit, if its carbon can also become graphite with no barrier, which may be too easy, the precursor alone first goes on depositing at 350 °C in rev-vdW-DF2. Only bare C atoms and chains become graphite, so any other fragments can jam the face, and delay that by over 100 K. Each functional takes free Co(Me-amd)2 at its own lowest spin, with 1 unpaired electron in rev-vdW-DF2, but 3 in r²SCAN+rVV10. On the face they all began from rev-vdW-DF2's spin, so one that favours another may bind it too weakly, by up to several tenths of an eV.", "rev-vdW-DF2": 623.0, "r²SCAN+rVV10": 698.0, "optB88-vdW": 598.0}, {"member": "Co(acac)2", "note": "No temperature can be given in rev-vdW-DF2, r²SCAN+rVV10, optB88-vdW and RPBE. The precursor's carbon has no sink in the model's main runs, so any that stays shuts the face, and limits the growth by assumption. A lack of deposition by the precursor alone, or a window's upper end, is therefore no sign that it's stable. In the other limit, if its carbon can also become graphite with no barrier, which may be too easy, the precursor alone still stops up to 650 °C in rev-vdW-DF2. Other residues, or fragments that don't reach bare C, can still shut the face, so that is no sign of stability either. Each functional takes free Co(acac)2 at its own lowest spin, with 1 unpaired electron in rev-vdW-DF2, but 3 in r²SCAN+rVV10. On the face they all began from rev-vdW-DF2's spin, so one that favours another may bind it too weakly, by up to several tenths of an eV. Near or below the simulated amounts of O*, DFT's layers rebuild the face or react, so their saturation is unsure, and a real face may go on reacting."}, {"member": "Co(acac)3", "note": "No temperature can be given in rev-vdW-DF2, r²SCAN+rVV10, optB88-vdW and RPBE. The precursor's carbon has no sink in the model's main runs, so any that stays shuts the face, and limits the growth by assumption. A lack of deposition by the precursor alone, or a window's upper end, is therefore no sign that it's stable. In the other limit, if its carbon can also become graphite with no barrier, which may be too easy, the precursor alone still stops up to 650 °C in rev-vdW-DF2. Other residues, or fragments that don't reach bare C, can still shut the face, so that is no sign of stability either."}, {"member": "Co(iPr-amd)2", "note": "No temperature can be given in RPBE. With shared crowding, none. As the precursor lands, a ligand already lets go of much of its hold on the metal, so its binding includes that, and its first barriers aren't those of the whole molecule. Whether a search finds such a form is partly chance, and can make similar precursors' binding differ by over 2 eV. The precursor's carbon has no sink in the model's main runs, so any that stays shuts the face, and limits the growth by assumption. A lack of deposition by the precursor alone, or a window's upper end, is therefore no sign that it's stable. In the other limit, if its carbon can also become graphite with no barrier, which may be too easy, the precursor alone first goes on depositing at 375 °C in rev-vdW-DF2. Only bare C atoms and chains become graphite, so any other fragments can jam the face, and delay that by over 100 K. Each functional takes free Co(iPr-amd)2 at its own lowest spin, with 1 unpaired electron in rev-vdW-DF2, but 3 in r²SCAN+rVV10 and 3 in RPBE. On the face they all began from rev-vdW-DF2's spin, so one that favours another may bind it too weakly, by up to several tenths of an eV.", "r²SCAN+rVV10": 698.0, "optB88-vdW": 623.0}, {"member": "Co(iPr-dad)2", "note": "No temperature can be given in RPBE. With shared crowding, none. The precursor's carbon has no sink in the model's main runs, so any that stays shuts the face, and limits the growth by assumption. A lack of deposition by the precursor alone, or a window's upper end, is therefore no sign that it's stable. In the other limit, if its carbon can also become graphite with no barrier, which may be too easy, the precursor alone first goes on depositing at 500 °C in rev-vdW-DF2. Only bare C atoms and chains become graphite, so any other fragments can jam the face, and delay that by over 100 K.", "rev-vdW-DF2": 773.0, "r²SCAN+rVV10": 848.0, "optB88-vdW": 773.0}, {"member": "Co(tmeda)Cl2", "note": "No temperature can be given in RPBE. With shared crowding, none. Any metal from the precursor by itself grows at this compound face's rates, though it would soon cover the face, so such growth may be false. The precursor's carbon has no sink in the model's main runs, so any that stays shuts the face, and limits the growth by assumption. A lack of deposition by the precursor alone, or a window's upper end, is therefore no sign that it's stable. In the other limit, if its carbon can also become graphite with no barrier, which may be too easy, the precursor alone first goes on depositing at 400 °C in rev-vdW-DF2. Only bare C atoms and chains become graphite, so any other fragments can jam the face, and delay that by over 100 K.", "rev-vdW-DF2": 673.0, "r²SCAN+rVV10": 773.0}, {"member": "Co2(CO)8", "note": "With shared crowding, 473 K. Any metal from the precursor by itself grows at this compound face's rates, though it would soon cover the face, so such growth may be false. The precursor's carbon has no sink in the model's main runs, so any that stays shuts the face, and limits the growth by assumption. A lack of deposition by the precursor alone, or a window's upper end, is therefore no sign that it's stable. In the other limit, if its carbon can also become graphite with no barrier, which may be too easy, the precursor alone first goes on depositing at 225 °C in rev-vdW-DF2. Only bare C atoms and chains become graphite, so any other fragments can jam the face, and delay that by over 100 K.", "rev-vdW-DF2": 498.0, "r²SCAN+rVV10": 448.0, "optB88-vdW": 448.0}, {"member": "CoCp(CO)2", "note": "With shared crowding, 748 K. As the precursor lands, a ligand already lets go of much of its hold on the metal, so its binding includes that, and its first barriers aren't those of the whole molecule. Whether a search finds such a form is partly chance, and can make similar precursors' binding differ by over 2 eV. The precursor's carbon has no sink in the model's main runs, so any that stays shuts the face, and limits the growth by assumption. A lack of deposition by the precursor alone, or a window's upper end, is therefore no sign that it's stable. In the other limit, if its carbon can also become graphite with no barrier, which may be too easy, the precursor alone first goes on depositing at 450 °C in rev-vdW-DF2. Only bare C atoms and chains become graphite, so any other fragments can jam the face, and delay that by over 100 K.", "rev-vdW-DF2": 723.0, "r²SCAN+rVV10": 748.0, "optB88-vdW": 748.0, "RPBE": 898.0}]}, {"quantity": "the width of the film's window of self-limited growth up to 400 °C, in K (25 for each temperature in it)", "methods_and_checks": ["Our own mean-field simulations of thermal ALD on one face of the film, every 25 °C from 50 to 650 °C, with rate constants from plane-wave DFT: rev-vdW-DF2's structures and vibrations, and each functional's single points. Doses are 10 Pa of the precursor for 2 s and 100 Pa of each co-reactant for 10 s. optB88-vdW is close kin to rev-vdW-DF2, and RPBE has no dispersion, which can give a molecule a false barrier to landing. The model has only the film's own surface and buries free carbon only where a quantity says so, so it can miss the decomposition that ends a real window. It assumes that by-products never return, so that an uphill cycle can run, that a dose of Si or B limits itself, and that just one layer of a compound film can react in a cycle, and mixes freely. It also assumes that H and a co-reactant's own species don't crowd the precursor's, though in DFT's layers they do. Many windows rest on that, so a note gives rev-vdW-DF2's value with shared crowding where it differs. Each cycle has its own list of steps, whose choice can change a carbon-bearing precursor's growth hundreds of times, and decide whether there is any. A full layer can jam, since a step's products need their whole size in it, which can give a false lack of growth. Growth can be very sensitive to those sizes: making one residue 7% smaller cut one cycle's a hundredfold, and giving fragments that differ only in H their own sizes, in place of one, moved some onsets by over 200 K, in several functionals alike. Growth counts as the film's where it's near its composition, the precursor doesn't go on depositing with its residues, and no one foreign solid stays favoured, with over one atom a nm² of its foreign elements on the face, through all the doses (in unlimited growth, the precursor's) of the last cycle, or of most of the last ones where they swing. One usually is after some dose, so a real film may be impure. Growth doesn't count as self-limited where a longer dose of the precursor, or of a co-reactant with Al or Zn, was found to raise the deposit steeply, to several layers. All four functionals put every checked deposition from a halide, a carbonyl or RuO4 too far uphill, by about half of its enthalpy's mean size, so a lack of growth, or etching, may be false even where they agree. This model missed our pass mark against published processes (70% of each outcome right, and temperatures within 50 K, better than guessing their median and 75% in order). So did an earlier version, whose cases guided its changes. It ran at its own doses, on flat faces, and is fitted to no case, but wasn't built blind to any. Growth counted, self-limited or not, at any temperature that the paper tried, unless one foreign solid stayed favoured. The figures are rev-vdW-DF2's. Its new cases are too few for a pass. Of 6 processes that grew the metal, it grew it in 3, but all of those are just old cases with one more dose. In 6 that grew an oxide or a nitride, it grew no metal, but nothing else either. For 7 precursors, its temperatures of decomposition were a mean 219 K from the published ones (42% of the absolute temperature; +162 K with its sign), or 120 K (23%; +40 K) if their carbon can become graphite, against 85 K for guessing their median. Many of the published ones are only upper bounds, and one is disputed. On the old cases, which are no test of the changes, it grew the metal in 19 of the 24 that did (RPBE in 4, and rev-vdW-DF2 in 2 if every adsorbate crowds every other), and wrongly in 3 of the 11 that didn't. It was off by 78 K (16%; +58 K) in 18 lowest reported temperatures of growth, against 47 K for guessing, and by 267 K (50%; +255 K) in 8 of decomposition, or 126 K (24%; +37 K) with graphite, against 86 K. Temperatures outside 50 to 650 °C count as those ends, and without graphite 9 of the 15 precursors didn't decompose below 650 °C. Most of the processes that grew the metal burn the ligands of Ru, Rh or Ir, and none confirms the model's growth from a chloride, or of a silicide or an aluminide. The model also missed our pass mark on published processes for Co, Cu, Ni, Pt, W and four nitrides, with no silicide or aluminide among them. They were listed beforehand, but the model was then changed after runs on closely related cycles, and a few weren't calculated. In rev-vdW-DF2 it grew the metal in 13 of 15 that did (7 if every adsorbate crowds every other, and 4 in RPBE), though two of those were only a Cu precursor's own decomposition. The count stayed at 13 until more of nitrogen's steps were added, which made it 14, but that came after these results had been seen, so the gain is no test. It grew the metal in just 2 of 12 more that had been set aside as poorer tests. It grew a conducting nitride in 2 of 10 that did, and only from 450 °C. Of 28 that gave an oxide, another nitride or nothing, it wrongly grew the conductor in 11 (4 with that crowding), and nothing in 14. With O₂ or O₃ as the only co-reactant, all 12 processes of Co, Cu, Ni and W really gave oxides, but it gave the metal in 7. It was off by a mean 122 K (23% of the absolute temperature; +89 K with its sign) in 11 lowest reported temperatures of growth, most of all on the nitrides, against 79 K for guessing their median. In 11 temperatures of decomposition, many only bounds and none on Cu or Ni, it was off by 264 K (51%; +264 K), or 135 K (26%; +84 K) with graphite, against 66 K. Those figures count as 650 °C the 2 that didn't grow below that, and the 7 that didn't decompose (1 with graphite)."], "members": [{"member": "Co(CH2CHCH2)(CO)3", "note": "The precursor's carbon has no sink in the model's main runs, so any that stays shuts the face, and limits the growth by assumption. A lack of deposition by the precursor alone, or a window's upper end, is therefore no sign that it's stable. In the other limit, if its carbon can also become graphite with no barrier, which may be too easy, the precursor alone first goes on depositing at 475 °C in rev-vdW-DF2. Only bare C atoms and chains become graphite, so any other fragments can jam the face, and delay that by over 100 K.", "rev-vdW-DF2": 0.0, "r²SCAN+rVV10": 0.0, "optB88-vdW": 0.0, "RPBE": 0.0}, {"member": "Co(CO)3(NO)", "note": "The precursor's carbon has no sink in the model's main runs, so any that stays shuts the face, and limits the growth by assumption. A lack of deposition by the precursor alone, or a window's upper end, is therefore no sign that it's stable. In the other limit, if its carbon can also become graphite with no barrier, which may be too easy, the precursor alone still stops up to 650 °C in rev-vdW-DF2. Other residues, or fragments that don't reach bare C, can still shut the face, so that is no sign of stability either. Near or below the simulated amounts of N* and O*, DFT's layers rebuild the face or react, so their saturation is unsure, and a real face may go on reacting.", "rev-vdW-DF2": 0.0, "r²SCAN+rVV10": 0.0, "optB88-vdW": 0.0, "RPBE": 0.0}, {"member": "Co(EtCp)2", "note": "Any metal from the precursor by itself grows at this compound face's rates, though it would soon cover the face, so such growth may be false. The precursor's carbon has no sink in the model's main runs, so any that stays shuts the face, and limits the growth by assumption. A lack of deposition by the precursor alone, or a window's upper end, is therefore no sign that it's stable. In the other limit, if its carbon can also become graphite with no barrier, which may be too easy, the precursor alone first goes on depositing at 400 °C in rev-vdW-DF2. Only bare C atoms and chains become graphite, so any other fragments can jam the face, and delay that by over 100 K.", "rev-vdW-DF2": 0.0, "r²SCAN+rVV10": 0.0, "optB88-vdW": 0.0, "RPBE": 0.0}, {"member": "Co(Me-amd)2", "note": "The precursor's carbon has no sink in the model's main runs, so any that stays shuts the face, and limits the growth by assumption. A lack of deposition by the precursor alone, or a window's upper end, is therefore no sign that it's stable. In the other limit, if its carbon can also become graphite with no barrier, which may be too easy, the precursor alone first goes on depositing at 350 °C in rev-vdW-DF2. Only bare C atoms and chains become graphite, so any other fragments can jam the face, and delay that by over 100 K. Each functional takes free Co(Me-amd)2 at its own lowest spin, with 1 unpaired electron in rev-vdW-DF2, but 3 in r²SCAN+rVV10. On the face they all began from rev-vdW-DF2's spin, so one that favours another may bind it too weakly, by up to several tenths of an eV.", "rev-vdW-DF2": 0.0, "r²SCAN+rVV10": 0.0, "optB88-vdW": 0.0, "RPBE": 0.0}, {"member": "Co(acac)2", "note": "The precursor's carbon has no sink in the model's main runs, so any that stays shuts the face, and limits the growth by assumption. A lack of deposition by the precursor alone, or a window's upper end, is therefore no sign that it's stable. In the other limit, if its carbon can also become graphite with no barrier, which may be too easy, the precursor alone still stops up to 650 °C in rev-vdW-DF2. Other residues, or fragments that don't reach bare C, can still shut the face, so that is no sign of stability either. Each functional takes free Co(acac)2 at its own lowest spin, with 1 unpaired electron in rev-vdW-DF2, but 3 in r²SCAN+rVV10. On the face they all began from rev-vdW-DF2's spin, so one that favours another may bind it too weakly, by up to several tenths of an eV. Near or below the simulated amounts of O*, DFT's layers rebuild the face or react, so their saturation is unsure, and a real face may go on reacting.", "rev-vdW-DF2": 0.0, "r²SCAN+rVV10": 0.0, "optB88-vdW": 0.0, "RPBE": 0.0}, {"member": "Co(acac)3", "note": "The precursor's carbon has no sink in the model's main runs, so any that stays shuts the face, and limits the growth by assumption. A lack of deposition by the precursor alone, or a window's upper end, is therefore no sign that it's stable. In the other limit, if its carbon can also become graphite with no barrier, which may be too easy, the precursor alone still stops up to 650 °C in rev-vdW-DF2. Other residues, or fragments that don't reach bare C, can still shut the face, so that is no sign of stability either.", "rev-vdW-DF2": 0.0, "r²SCAN+rVV10": 0.0, "optB88-vdW": 0.0, "RPBE": 0.0}, {"member": "Co(iPr-amd)2", "note": "As the precursor lands, a ligand already lets go of much of its hold on the metal, so its binding includes that, and its first barriers aren't those of the whole molecule. Whether a search finds such a form is partly chance, and can make similar precursors' binding differ by over 2 eV. The precursor's carbon has no sink in the model's main runs, so any that stays shuts the face, and limits the growth by assumption. A lack of deposition by the precursor alone, or a window's upper end, is therefore no sign that it's stable. In the other limit, if its carbon can also become graphite with no barrier, which may be too easy, the precursor alone first goes on depositing at 375 °C in rev-vdW-DF2. Only bare C atoms and chains become graphite, so any other fragments can jam the face, and delay that by over 100 K. Each functional takes free Co(iPr-amd)2 at its own lowest spin, with 1 unpaired electron in rev-vdW-DF2, but 3 in r²SCAN+rVV10 and 3 in RPBE. On the face they all began from rev-vdW-DF2's spin, so one that favours another may bind it too weakly, by up to several tenths of an eV.", "rev-vdW-DF2": 0.0, "r²SCAN+rVV10": 0.0, "optB88-vdW": 0.0, "RPBE": 0.0}, {"member": "Co(iPr-dad)2", "note": "The precursor's carbon has no sink in the model's main runs, so any that stays shuts the face, and limits the growth by assumption. A lack of deposition by the precursor alone, or a window's upper end, is therefore no sign that it's stable. In the other limit, if its carbon can also become graphite with no barrier, which may be too easy, the precursor alone first goes on depositing at 500 °C in rev-vdW-DF2. Only bare C atoms and chains become graphite, so any other fragments can jam the face, and delay that by over 100 K.", "rev-vdW-DF2": 0.0, "r²SCAN+rVV10": 0.0, "optB88-vdW": 0.0, "RPBE": 0.0}, {"member": "Co(tmeda)Cl2", "note": "Any metal from the precursor by itself grows at this compound face's rates, though it would soon cover the face, so such growth may be false. The precursor's carbon has no sink in the model's main runs, so any that stays shuts the face, and limits the growth by assumption. A lack of deposition by the precursor alone, or a window's upper end, is therefore no sign that it's stable. In the other limit, if its carbon can also become graphite with no barrier, which may be too easy, the precursor alone first goes on depositing at 400 °C in rev-vdW-DF2. Only bare C atoms and chains become graphite, so any other fragments can jam the face, and delay that by over 100 K. In rev-vdW-DF2 at 225 to 400 °C a dose converts or removes nearly all of the main solid in the one layer within reach, so with a deeper reach it might go on.", "rev-vdW-DF2": 0.0, "r²SCAN+rVV10": 0.0, "optB88-vdW": 0.0, "RPBE": 0.0}, {"member": "Co2(CO)8", "note": "Any metal from the precursor by itself grows at this compound face's rates, though it would soon cover the face, so such growth may be false. The precursor's carbon has no sink in the model's main runs, so any that stays shuts the face, and limits the growth by assumption. A lack of deposition by the precursor alone, or a window's upper end, is therefore no sign that it's stable. In the other limit, if its carbon can also become graphite with no barrier, which may be too easy, the precursor alone first goes on depositing at 225 °C in rev-vdW-DF2. Only bare C atoms and chains become graphite, so any other fragments can jam the face, and delay that by over 100 K. In rev-vdW-DF2 at 150 to 400 °C a dose converts or removes nearly all of the main solid in the one layer within reach, so with a deeper reach it might go on.", "rev-vdW-DF2": 0.0, "r²SCAN+rVV10": 0.0, "optB88-vdW": 0.0, "RPBE": 0.0}, {"member": "CoCl2", "note": "For this halide the functionals may err downhill. rev-vdW-DF2's enthalpy of 1/2 [CoCl2]2(g) → Co(s) + Cl2(g) at 25 °C is 0.99 eV, 40% under ωB97M-V's 1.66 (which uses the metal's measured sublimation), and optB88-vdW's is near it. So their growth, above all by the precursor alone, may be false or begin too cold. Any metal from the precursor by itself grows at this compound face's rates, though it would soon cover the face, so such growth may be false. In rev-vdW-DF2 CoCl2's dose is over 10,000 times its vapour pressure at 50 to 225 °C, so it would probably just condense there. The model doesn't let it, so any growth there may be false. In rev-vdW-DF2 at 125 to 400 °C a dose converts or removes nearly all of the main solid in the one layer within reach, so with a deeper reach it might go on.", "rev-vdW-DF2": 0.0, "r²SCAN+rVV10": 0.0, "optB88-vdW": 0.0, "RPBE": 0.0}, {"member": "CoCp(CO)2", "note": "As the precursor lands, a ligand already lets go of much of its hold on the metal, so its binding includes that, and its first barriers aren't those of the whole molecule. Whether a search finds such a form is partly chance, and can make similar precursors' binding differ by over 2 eV. The precursor's carbon has no sink in the model's main runs, so any that stays shuts the face, and limits the growth by assumption. A lack of deposition by the precursor alone, or a window's upper end, is therefore no sign that it's stable. In the other limit, if its carbon can also become graphite with no barrier, which may be too easy, the precursor alone first goes on depositing at 450 °C in rev-vdW-DF2. Only bare C atoms and chains become graphite, so any other fragments can jam the face, and delay that by over 100 K.", "rev-vdW-DF2": 0.0, "r²SCAN+rVV10": 0.0, "optB88-vdW": 0.0, "RPBE": 0.0}, {"member": "CoH(PF3)4", "note": "Any metal from the precursor by itself grows at this compound face's rates, though it would soon cover the face, so such growth may be false. ", "rev-vdW-DF2": 0.0, "r²SCAN+rVV10": 0.0, "optB88-vdW": 0.0, "RPBE": 0.0}], "agreement": {"margin": 25.0, "all methods but RPBE": {"on_each_member's_sign": {"agree": 0, "disagree": 0, "too_close_to_tell": 13}, "on_each_pair's_order": {"agree": 0, "disagree": 0, "too_close_to_tell": 78}}, "all methods": {"on_each_member's_sign": {"agree": 0, "disagree": 0, "too_close_to_tell": 13}, "on_each_pair's_order": {"agree": 0, "disagree": 0, "too_close_to_tell": 78}}, "r²SCAN+rVV10 against rev-vdW-DF2": {"on_each_member's_sign": {"agree": 0, "disagree": 0, "too_close_to_tell": 13}, "on_each_pair's_order": {"agree": 0, "disagree": 0, "too_close_to_tell": 78}, "mean_difference": 0.0, "mean_absolute_difference_as_percent_of_the_mean_size": null, "mean_absolute_difference_in_changes_between_members_as_percent_of_their_mean_size": null}, "optB88-vdW against rev-vdW-DF2": {"on_each_member's_sign": {"agree": 0, "disagree": 0, "too_close_to_tell": 13}, "on_each_pair's_order": {"agree": 0, "disagree": 0, "too_close_to_tell": 78}, "mean_difference": 0.0, "mean_absolute_difference_as_percent_of_the_mean_size": null, "mean_absolute_difference_in_changes_between_members_as_percent_of_their_mean_size": null}, "RPBE against rev-vdW-DF2": {"on_each_member's_sign": {"agree": 0, "disagree": 0, "too_close_to_tell": 13}, "on_each_pair's_order": {"agree": 0, "disagree": 0, "too_close_to_tell": 78}, "mean_difference": 0.0, "mean_absolute_difference_as_percent_of_the_mean_size": null, "mean_absolute_difference_in_changes_between_members_as_percent_of_their_mean_size": null}}}]}